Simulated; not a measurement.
{"material": "I4/m Ti₅Te₄(110) on P-3m1 Ge₂Sb₂Te₅(0001)", "family": "metals on semiconductors and insulators", "design": {"substrate": "Ge2Sb2Te5", "film": "Ti5Te4", "fit": 1}, "method": "One abrupt interface between two stoichiometric slabs in vacuum, at 0 K, with the film strained to the substrate. Indices are on the axes of each space group's standard setting. Each crystal was relaxed beforehand in r²SCAN+rVV10 in VASP. The learned potential PET-MAD ranked its faces and endings, and with D3 chose the arrangement, and but for magnetic metals and some other magnets set the film's thinning and inner displacements and each slab's far face, which DFT holds as they are. r²SCAN+rVV10 in our DFT code (PAW, 480 eV, dipole correction) relaxed up to 6 Å on each side of the interface, and the same atoms of each slab alone, for up to three pairs of endings. The values are those of the pair with the highest work of separation less the cost of its two cuts, which is the potential's less what the bare slabs gain in DFT. Band edges are those of the unstrained bulk crystals in HSE06, plus any spin–orbit shift from r²SCAN in VASP, lined up by the atoms' potentials in each slab's middle, and followed to the interface along any field there.", "check_against_measurements": {"summary": "The barriers were compared with published measurements on 249 pairs, whatever face was measured and with a pair's two barriers related by its measured gap, and were 0.45 eV off for electrons and 0.53 for holes (root mean square), with the largest misses on wide gaps. Their differences between two substrates under one metal beat predicting none, though for electrons only narrowly without the gaps of over 5 eV, but those between two metals on one substrate didn't: they were 0.44 eV off against 0.38, though 70% of those measured at 0.2 eV or more had the right sign. The works were compared with those of 62 pairs, mostly from liquid drops on ceramics or glass and then raised by 28% (the median by which the solid metals' calculated surface energies exceed their liquids' measured surface tensions), and were 0.76 J/m² too high on average, most of all on nitrides, SiC and diamond, and their differences were worse than predicting none (1.04 against 0.54 J/m²). The dipole is unchecked. Where two metals' barriers were calculated to differ by 0.65 eV or more, the measured difference was typically a third of that, so a ranking of metals is the calculation's, and may not hold in real contacts. The 25 electron barriers that were calculated at 0.6 eV or less, with 1.5 eV or more for holes, were 0.5 eV too low on average. About a fifth of the library was added after this comparison: most of its magnets, ordered alloys and semimetals, every crystal of over 24 atoms, and those with Pr, Nd or a noble gas. Eleven electron barriers with those metals, seven of them Cr's, were then 0.77 eV off, or 0.43 without Cr on BN, which was 2.2 eV too low. Three more were stopped unfinished.", "properties": {"electron barrier": {"bar": "missed, with an error in a change of substrate of 0.63 eV, against a bar of 0.40 and 1.31 for predicting no change", "least_change_taken_as_resolved": "0.65 eV"}, "hole barrier": {"bar": "missed, with an error in a change of substrate of 0.80 eV, against a bar of 0.40 and 1.71 for predicting no change", "least_change_taken_as_resolved": "0.8 eV"}}, "failed": {"a barrier's change between two metals on one substrate": "an error of 0.44 eV, against a bar of 0.40 and 0.38 for predicting no change", "work of separation": "an error in a change of 1.04 J/m², against a bar of 0.45 and 0.54 for predicting no change"}}, "known_limit": "Against measurements of liquid metals on crystals with a gap, this method's works of separation did worse than predicting no change. They are those of ideal, clean faces, and can be many times the measured ones, above all on diamond, SiC and nitrides.", "warnings": ["Spin–orbit coupling may close or invert Ge₂Sb₂Te₅'s gap, which these edges don't allow for, so they may be out by a few tenths of an eV.", "Ge₂Sb₂Te₅ is a small ordered cell, which stands for a crystal whose mixed atoms are usually disordered. Its gap and band edges may differ from a random one's by a few tenths of an eV.", "Nothing tests how far the two crystals would react in time, or whether this interface could be grown. Other faces, endings or oxygen contents can give very different values."], "caution": "Some of these results are doubtful; see the notes after them.", "substrate": {"formula": "Ge2Sb2Te5", "space_group": "P-3m1", "lattice_lengths_A": [4.243, 4.243, 17.33], "face": "(0001)", "cells_in_the_ending": 1, "outer_planes_before_relaxing": "Te, Sb at 1.7 Å", "on_the_relaxed_bare_face": "each element's outermost atom lies at a depth of 0.0 Å for Te, 1.7 Å for Sb and 5.4 Å for Ge", "hse06_gap_eV": 0.33, "r2scan_rvv10_gap_without_spin_orbit_coupling_eV": 0.37, "spin_orbit_coupling_included": true, "bare_ionisation_energy_eV": 4.66, "bare_electron_affinity_eV": 4.33}, "film": {"formula": "Ti5Te4", "space_group": "I4/m", "lattice_lengths_A": [10.152, 10.152, 3.738], "face": "(110)", "cells_in_the_ending": 1, "outer_planes_before_relaxing": "TiTe, Te at 0.8 Å, Ti at 2.0 Å, Ti at 2.4 Å", "on_the_relaxed_bare_face": "each element's outermost atom lies at a depth of 0.0 Å for Te and 0.6 Å for Ti", "note": "The lattice lengths are the unstrained crystal's, and the bare levels the strained film's.", "bare_work_function_eV": 3.85}, "fit": "4 cells of Ti₅Te₄(110) on 7 of Ge₂Sb₂Te₅(0001), with [1-1-1] along [1-100], in 109.2 Å² and 198 atoms; the film is strained by +2.7% and −0.9% in the plane and −0.4% along its normal", "values": {"electron_barrier_eV": -0.14, "hole_barrier_eV": 0.47, "work_of_separation_J_per_m2": 0.44, "shortest_distance_across_A": 2.93, "interface_dipole_eV": -0.34}, "standard_errors": {"electron_barrier_eV": 0.2, "hole_barrier_eV": 0.2, "interface_dipole_eV": 0.2}, "definitions": {"electron_barrier_eV": "The substrate's conduction edge less the Fermi level.", "hole_barrier_eV": "The Fermi level less the substrate's valence edge.", "work_of_separation_J_per_m2": "The energy to part the interface into two relaxed slabs, with the film still strained.", "shortest_distance_across_A": "The shortest distance between an atom of the substrate and one of the film.", "interface_dipole_eV": "How far joining raises the film's levels against the substrate's, from where a common vacuum level puts them.", "standard_errors": "Rough allowances for tied endings, a field in a slab, charge in r²SCAN's bands or a semimetal's gap on the k-mesh. They aren't statistical, and leave out the method's own error."}, "search": ["the learned potential PET-MAD, with D3's dispersion, relaxed 32 placings, and has a work of separation of 0.55 J/m² for this one", "Ge₂Sb₂Te₅ ends, before relaxing and in one cell of its face, in Te, Sb at 1.7 Å", "Ti₅Te₄ ends, before relaxing and in one cell of its face, in TiTe, Te at 0.8 Å, Ti at 2.0 Å, Ti at 2.4 Å"], "other_endings": [], "bonding": "shortest distance across 2.93 Å (Ti–Te, the film's atom first); contacts within 1.17 times their covalent radii and 0.7 Å of both atoms' shortest: Ti–Te 3.7 per nm² at 2.93–3.24 Å", "structure": {"cell_A": [[0.0, 7.35, 0.0], [-14.851, -3.675, 0.0], [0.0, 0.0, 60.48]], "symbols": "Te Sb Te Ge Te Ge Te Sb Te Te Sb Te Ge Te Ge Te Sb Te Te Sb Te Ge Te Ge Te Sb Te Te Sb Te Ge Te Ge Te Sb Te Te Sb Te Ge Te Ge Te Sb Te Te Sb Te Ge Te Ge Te Sb Te Te Sb Te Ge Te Ge Te Sb Te Te Sb Te Ge Te Ge Te Sb Te Te Sb Te Ge Te Ge Te Sb Te Te Sb Te Ge Te Ge Te Sb Te Te Sb Te Ge Te Ge Te Sb Te Te Sb Te Ge Te Ge Te Sb Te Te Sb Te Ge Te Ge Te Sb Te Te Sb Te Ge Te Ge Te Sb Te Te Ti Te Ti Ti Ti Te Ti Te Te Ti Te Ti Ti Ti Te Ti Te Te Ti Te Ti Ti Ti Te Ti Te Te Ti Te Ti Ti Ti Te Ti Te Te Ti Te Ti Ti Ti Te Ti Te Te Ti Te Ti Ti Ti Te Ti Te Te Ti Te Ti Ti Ti Te Ti Te Te Ti Te Ti Ti Ti Te Ti Te", "substrate_atoms": 126, "positions_from_the_learned_potential_A": [[-10.6, 1.23, 7.14], [-12.72, 0.0, 8.85], [-12.73, 2.45, 10.87], [-10.61, 1.22, 12.53], [-12.73, -0.0, 14.24], [-12.73, 2.45, 15.96], [-10.61, 1.22, 17.62], [-12.73, -0.0, 19.65], [-12.73, 2.45, 21.35], [-10.61, 1.22, 24.47], [-12.73, -0.0, 26.17], [-12.73, 2.45, 28.2], [-10.61, 1.22, 29.86], [-12.73, -0.0, 31.58], [-12.73, 2.45, 33.29], [-10.6, 1.19, 34.92], [-12.74, -0.05, 36.92], [-12.86, 2.39, 38.82], [-6.36, 1.23, 7.14], [-8.48, 0.0, 8.85], [-8.48, 2.45, 10.87], [-6.36, 1.22, 12.53], [-8.49, -0.0, 14.24], [-8.49, 2.45, 15.96], [-6.36, 1.22, 17.62], [-8.49, -0.0, 19.65], [-8.49, 2.45, 21.35], [-6.36, 1.22, 24.47], [-8.49, -0.0, 26.17], [-8.49, 2.45, 28.2], [-6.36, 1.22, 29.86], [-8.49, -0.0, 31.58], [-8.49, 2.45, 33.29], [-6.34, 1.32, 35.04], [-8.51, 0.03, 36.98], [-8.73, 2.28, 38.92], [-8.48, 4.9, 7.14], [-10.6, 3.68, 8.85], [-10.61, -1.22, 10.87], [-8.49, 4.9, 12.53], [-10.61, 3.67, 14.24], [-10.61, -1.22, 15.96], [-8.49, 4.9, 17.62], [-10.61, 3.67, 19.65], [-10.61, -1.22, 21.35], [-8.49, 4.9, 24.47], [-10.61, 3.67, 26.17], [-10.61, -1.22, 28.2], [-8.49, 4.9, 29.86], [-10.61, 3.67, 31.58], [-10.61, -1.22, 33.29], [-8.56, 4.86, 35.03], [-10.59, 3.58, 36.99], [-10.58, -1.33, 38.53], [-2.12, 1.23, 7.14], [-4.24, 0.0, 8.85], [-4.24, 2.45, 10.87], [-2.12, 1.22, 12.53], [-4.24, -0.0, 14.24], [-4.24, 2.45, 15.96], [-2.12, 1.22, 17.62], [-4.24, -0.0, 19.65], [-4.24, 2.45, 21.35], [-2.12, 1.22, 24.47], [-4.24, -0.0, 26.17], [-4.24, 2.45, 28.2], [-2.12, 1.22, 29.86], [-4.24, -0.0, 31.58], [-4.24, 2.45, 33.29], [-2.09, 1.31, 35.01], [-4.22, 0.1, 37.0], [-4.22, 2.5, 38.68], [-4.24, 4.9, 7.14], [-6.36, 3.68, 8.85], [-6.36, -1.22, 10.87], [-4.24, 4.9, 12.53], [-6.36, 3.67, 14.24], [-6.36, -1.22, 15.96], [-4.24, 4.9, 17.62], [-6.36, 3.67, 19.65], [-6.36, -1.22, 21.35], [-4.24, 4.9, 24.47], [-6.36, 3.67, 26.17], [-6.36, -1.22, 28.2], [-4.24, 4.9, 29.86], [-6.36, 3.67, 31.58], [-6.36, -1.22, 33.29], [-4.32, 4.88, 35.08], [-6.29, 3.68, 36.98], [-6.3, -0.96, 38.7], [-12.73, -2.45, 7.14], [-14.85, -3.67, 8.85], [-14.85, -1.22, 10.87], [-12.73, -2.45, 12.53], [0.0, 0.0, 14.24], [0.0, 2.45, 15.96], [-12.73, -2.45, 17.62], [0.0, 0.0, 19.65], [0.0, 2.45, 21.35], [-12.73, -2.45, 24.47], [0.0, 0.0, 26.17], [0.0, 2.45, 28.2], [-12.73, -2.45, 29.86], [0.0, 0.0, 31.58], [0.0, 2.45, 33.29], [-12.74, -2.46, 34.99], [-14.84, 3.65, 36.98], [-14.8, -1.31, 38.6], [-14.85, 1.23, 7.14], [-2.12, 3.68, 8.85], [-2.12, 6.13, 10.87], [0.0, 4.9, 12.53], [-2.12, 3.67, 14.24], [-2.12, 6.12, 15.96], [0.0, 4.9, 17.62], [-2.12, 3.67, 19.65], [-2.12, 6.12, 21.35], [0.0, 4.9, 24.47], [-2.12, 3.67, 26.17], [-2.12, 6.12, 28.2], [0.0, 4.9, 29.86], [-2.12, 3.67, 31.58], [-2.12, 6.12, 33.29], [-14.85, 1.19, 34.94], [-2.06, 3.66, 36.97], [-2.14, 6.3, 38.78], [-9.33, 2.14, 53.34], [-7.96, -0.21, 52.81], [-10.31, -1.69, 52.56], [-11.01, 3.27, 51.37], [-6.0, -0.28, 50.86], [-8.41, -1.97, 50.5], [-9.11, 2.97, 49.33], [-11.47, 1.49, 48.73], [-10.12, -0.92, 48.52], [-11.18, 2.59, 46.2], [-9.83, 0.17, 45.98], [-8.47, 5.15, 45.37], [-9.18, 2.71, 44.19], [-7.87, 0.14, 43.8], [-10.32, -1.53, 43.38], [-10.99, 3.41, 42.17], [-9.58, 1.09, 41.64], [-8.34, -1.4, 41.45], [-13.04, 3.05, 53.34], [-11.67, 0.71, 52.81], [-14.03, -0.77, 52.56], [-14.72, -3.16, 51.37], [-9.71, 0.64, 50.86], [-12.12, -1.06, 50.5], [-12.82, 3.89, 49.33], [-0.33, 6.09, 48.73], [-13.83, -0.0, 48.52], [-0.05, 7.18, 46.2], [-13.54, 1.09, 45.98], [-12.19, -1.28, 45.41], [-12.89, 3.65, 44.21], [-11.58, 1.08, 43.82], [-13.99, -0.63, 43.39], [-14.7, -3.04, 42.16], [-13.32, 1.98, 41.62], [-12.0, -0.41, 41.46], [-1.9, 0.3, 53.34], [-0.53, 5.3, 52.81], [-2.89, 3.82, 52.56], [-3.58, 1.43, 51.37], [-13.42, 1.56, 50.86], [-0.98, 3.54, 50.5], [-1.68, 1.13, 49.33], [-4.04, -0.34, 48.73], [-2.69, 4.59, 48.52], [-3.76, 0.75, 46.2], [-2.4, 5.69, 45.98], [-1.05, 3.31, 45.4], [-1.75, 0.87, 44.22], [-0.45, 5.66, 43.82], [-2.85, 3.92, 43.38], [-3.55, 1.5, 42.17], [-2.18, 6.51, 41.65], [-0.82, 4.14, 41.46], [-5.62, 1.22, 53.34], [-4.24, 6.22, 52.81], [-6.6, 4.74, 52.56], [-7.3, 2.35, 51.37], [-2.29, 6.15, 50.86], [-4.7, 4.46, 50.5], [-5.4, 2.05, 49.33], [-7.76, 0.58, 48.73], [-6.4, 5.51, 48.52], [-7.47, 1.67, 46.2], [-6.12, -0.74, 45.98], [-4.76, 4.22, 45.39], [-5.44, 1.77, 44.22], [-4.16, -0.8, 43.82], [-6.56, 4.89, 43.34], [-7.21, 2.45, 42.2], [-5.95, 0.03, 41.67], [-4.51, 5.01, 41.45]], "relaxed_positions_A": [[-10.6, 1.23, 7.14], [-12.72, 0.0, 8.85], [-12.73, 2.45, 10.87], [-10.61, 1.22, 12.53], [-12.73, 0.0, 14.24], [-12.73, 2.45, 15.96], [-10.61, 1.22, 17.62], [-12.73, 0.0, 19.65], [-12.73, 2.45, 21.35], [-10.61, 1.22, 24.47], [-12.73, 0.0, 26.17], [-12.73, 2.45, 28.2], [-10.61, 1.22, 29.86], [-12.73, 0.0, 31.58], [-12.73, 2.45, 33.29], [-10.61, 1.2, 34.9], [-12.72, -0.06, 36.9], [-12.86, 2.41, 38.83], [-6.36, 1.23, 7.14], [-8.48, 0.0, 8.85], [-8.48, 2.45, 10.87], [-6.36, 1.22, 12.53], [-8.49, 0.0, 14.24], [-8.49, 2.45, 15.96], [-6.36, 1.22, 17.62], [-8.49, 0.0, 19.65], [-8.49, 2.45, 21.35], [-6.36, 1.22, 24.47], [-8.49, 0.0, 26.17], [-8.49, 2.45, 28.2], [-6.36, 1.22, 29.86], [-8.49, 0.0, 31.58], [-8.49, 2.45, 33.29], [-6.36, 1.31, 35.0], [-8.49, 0.04, 36.99], [-8.72, 2.29, 38.93], [-8.48, 4.9, 7.14], [-10.6, 3.68, 8.85], [-10.61, -1.22, 10.87], [-8.49, 4.9, 12.53], [-10.61, 3.67, 14.24], [-10.61, -1.22, 15.96], [-8.49, 4.9, 17.62], [-10.61, 3.67, 19.65], [-10.61, -1.22, 21.35], [-8.49, 4.9, 24.47], [-10.61, 3.67, 26.17], [-10.61, -1.22, 28.2], [-8.49, 4.9, 29.86], [-10.61, 3.67, 31.58], [-10.61, -1.22, 33.29], [-8.53, 4.89, 34.99], [-10.6, 3.56, 37.03], [-10.58, -1.32, 38.52], [-2.12, 1.23, 7.14], [-4.24, 0.0, 8.85], [-4.24, 2.45, 10.87], [-2.12, 1.22, 12.53], [-4.24, 0.0, 14.24], [-4.24, 2.45, 15.96], [-2.12, 1.22, 17.62], [-4.24, 0.0, 19.65], [-4.24, 2.45, 21.35], [-2.12, 1.22, 24.47], [-4.24, 0.0, 26.17], [-4.24, 2.45, 28.2], [-2.12, 1.22, 29.86], [-4.24, 0.0, 31.58], [-4.24, 2.45, 33.29], [-2.1, 1.29, 34.97], [-4.22, 0.1, 37.02], [-4.23, 2.54, 38.66], [-4.24, 4.9, 7.14], [-6.36, 3.68, 8.85], [-6.36, -1.22, 10.87], [-4.24, 4.9, 12.53], [-6.36, 3.67, 14.24], [-6.36, -1.22, 15.96], [-4.24, 4.9, 17.62], [-6.36, 3.67, 19.65], [-6.36, -1.22, 21.35], [-4.24, 4.9, 24.47], [-6.36, 3.67, 26.17], [-6.36, -1.22, 28.2], [-4.24, 4.9, 29.86], [-6.36, 3.67, 31.58], [-6.36, -1.22, 33.29], [-4.3, 4.92, 35.04], [-6.29, 3.7, 36.93], [-6.3, -0.98, 38.71], [-12.73, -2.45, 7.14], [-14.85, -3.67, 8.85], [-14.85, -1.22, 10.87], [-12.73, -2.45, 12.53], [0.0, 0.0, 14.24], [0.0, 2.45, 15.96], [-12.73, -2.45, 17.62], [0.0, 0.0, 19.65], [0.0, 2.45, 21.35], [-12.73, -2.45, 24.47], [0.0, 0.0, 26.17], [0.0, 2.45, 28.2], [-12.73, -2.45, 29.86], [0.0, 0.0, 31.58], [0.0, 2.45, 33.29], [-12.74, -2.45, 34.96], [-14.84, 3.65, 37.02], [-14.8, -1.28, 38.6], [-14.85, 1.23, 7.14], [-2.12, 3.68, 8.85], [-2.12, 6.13, 10.87], [0.0, 4.9, 12.53], [-2.12, 3.67, 14.24], [-2.12, 6.12, 15.96], [0.0, 4.9, 17.62], [-2.12, 3.67, 19.65], [-2.12, 6.12, 21.35], [0.0, 4.9, 24.47], [-2.12, 3.67, 26.17], [-2.12, 6.12, 28.2], [0.0, 4.9, 29.86], [-2.12, 3.67, 31.58], [-2.12, 6.12, 33.29], [-14.87, 1.23, 34.92], [-2.07, 3.66, 36.94], [-2.13, 6.29, 38.8], [-9.31, 2.13, 53.36], [-7.93, -0.21, 52.83], [-10.29, -1.7, 52.59], [-10.99, 3.26, 51.4], [-5.98, -0.28, 50.89], [-8.39, -1.98, 50.53], [-9.09, 2.96, 49.36], [-11.45, 1.49, 48.76], [-10.09, -0.93, 48.55], [-11.16, 2.58, 46.22], [-9.81, 0.17, 46.01], [-8.44, 5.15, 45.37], [-9.16, 2.71, 44.23], [-7.87, 0.15, 43.83], [-10.31, -1.58, 43.41], [-10.97, 3.4, 42.21], [-9.55, 1.09, 41.72], [-8.34, -1.39, 41.48], [-13.02, 3.05, 53.36], [-11.65, 0.7, 52.83], [-14.0, -0.78, 52.59], [-14.7, -3.17, 51.4], [-9.69, 0.63, 50.89], [-12.1, -1.06, 50.53], [-12.8, 3.88, 49.36], [-0.31, 6.08, 48.76], [-13.81, -0.01, 48.55], [-0.02, 7.18, 46.22], [-13.52, 1.09, 46.01], [-12.17, -1.28, 45.42], [-12.87, 3.65, 44.24], [-11.56, 1.08, 43.85], [-13.97, -0.67, 43.4], [-14.68, -3.05, 42.19], [-13.29, 1.97, 41.7], [-11.95, -0.41, 41.49], [-1.88, 0.29, 53.36], [-0.51, 5.3, 52.83], [-2.87, 3.82, 52.59], [-3.56, 1.42, 51.4], [-13.4, 1.55, 50.89], [-0.96, 3.53, 50.53], [-1.66, 1.12, 49.36], [-4.02, -0.35, 48.76], [-2.67, 4.58, 48.55], [-3.74, 0.75, 46.22], [-2.38, 5.68, 46.01], [-1.02, 3.31, 45.39], [-1.73, 0.87, 44.24], [-0.41, 5.66, 43.84], [-2.83, 3.89, 43.37], [-3.55, 1.49, 42.2], [-2.15, 6.51, 41.73], [-0.77, 4.13, 41.48], [-5.6, 1.21, 53.36], [-4.22, 6.22, 52.83], [-6.58, 4.74, 52.59], [-7.28, 2.34, 51.4], [-2.26, 6.15, 50.89], [-4.68, 4.45, 50.53], [-5.38, 2.04, 49.36], [-7.73, 0.57, 48.76], [-6.38, 5.5, 48.55], [-7.45, 1.67, 46.22], [-6.09, -0.75, 46.01], [-4.74, 4.23, 45.38], [-5.41, 1.77, 44.27], [-4.12, -0.8, 43.84], [-6.55, 4.87, 43.33], [-7.19, 2.44, 42.23], [-5.95, 0.02, 41.77], [-4.48, 5.02, 41.46]], "largest_force_eV_per_A": 0.018}, "notes_on_the_results": {"warnings": ["The Fermi level has reached r²SCAN's own conduction band, whose carriers hold it back, so the barriers are less sure. The edges are read just behind the relaxed atoms.", "A negative barrier's size isn't reliable, since the edges were corrected after the charge had settled, and the k-mesh misses the band's extremum. It means that there is little or no barrier, and that the other is about the gap."]}, "run_times": ["structure search with the learned potential PET-MAD and D3 (198 atoms): 196 s on 16 vCPUs (Intel Xeon).", "r²SCAN+rVV10 potentials and edges of a bulk crystal in our DFT code (9 atoms): 9 s on 16 vCPUs (AMD EPYC).", "HSE06 band edges of a bulk crystal in our DFT code (9 atoms): 17 s on 16 vCPUs (AMD EPYC).", "r²SCAN+rVV10 relaxation of a slab in our DFT code, 3 runs (72 to 198 atoms): 60 to 1,355 s each on 16 vCPUs (Intel Xeon).", "r²SCAN+rVV10 single point of a slab in our DFT code (198 atoms): 545 s on 60 vCPUs (AMD EPYC).", "r²SCAN+rVV10 single point of a slab in our DFT code, 2 runs (72 to 126 atoms): 68 to 147 s each on 16 vCPUs (Intel Xeon)."]}